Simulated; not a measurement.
{"formula": "LaZnSi2", "space_group": "I4_1/amd", "property": "plasma frequency and Fermi velocity", "method": {"name": "r²SCAN", "program": "The DFT code and BoltzTraP2 26.3.1", "known_error": "In our tests on 28 metals, its plasma frequencies missed the measured ones by 13% in the median and were mostly too high, most of all in the magnets Fe and FeSn, at 1.7 and 2.6 times the measured."}, "notes": ["BoltzTraP2 interpolated the bands from 1235 irreducible k-points. The sums over the Fermi surface are at 300 K, without spin–orbit coupling. The plasma frequency is Drude's, unscreened. All electrons are taken to have one mean free path λ, which isn't calculated. Correlations that make electrons heavier are left out."], "values": {"plasma_frequency_eV": 3.39, "rms_fermi_velocity_1e5_m_per_s": 5.42, "resistivity_times_mean_free_path_1e-16_ohm_m2": 24.9, "lowest_plasma_frequency_eV": 2.56, "highest_plasma_frequency_eV": 3.74, "resistivity_times_mean_free_path_along_best_axis_1e-16_ohm_m2": 21.1, "resistivity_times_mean_free_path_along_worst_axis_1e-16_ohm_m2": 39.0}, "structure": {"origin_choice": 2, "cell": {"a": 4.224, "c": 35.661}, "sites": [["La", "8e", 0, 0.25, 0.301], ["Zn", "8e", 0, 0.25, 0.1258], ["Si", "8e", 0, 0.25, 0.7653], ["Si", "8e", 0, 0.25, 0.8308]], "relaxed_in": "r²SCAN", "starting_structure": "a guess, made by putting other elements into another crystal's structure, and relaxing or resizing it with learned potentials"}, "ground_state": {"method": "r²SCAN", "program": "dft", "energy_above_hull_meV_per_atom": 63, "magnetic_order": "none"}, "notes_on_the_results": {"notes": ["The plasma frequency is 3.74 eV in the ab plane and 2.56 along c, with a root mean square of 3.39. On their own k-mesh, these sums have 0.30 states per eV and atom at the Fermi level.", "The resistivity times λ is 21.1 × 10⁻¹⁶ Ω m² in the ab plane and 39.0 along c, with a harmonic mean of 24.9."]}, "run_times": {"this_property": ["r²SCAN single point with band energies, 9 runs (16 atoms, 243 k-points): from 9 s (bands at 35 k-points) to 60 s (bands at 1,235 k-points) on 16 vCPUs (AMD EPYC), summing to 3.8 min.", "BoltzTraP2, band interpolation and Boltzmann transport, 5 runs (16 atoms, 8 bands): from 3 s (80 irreducible k-points) to 14 s (1,235 irreducible k-points) on 4 vCPUs (AMD EPYC), summing to 30 s.", "Together these used 63 vCPU-minutes."]}}